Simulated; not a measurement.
{"property": "segregation of a dopant, solute or vacancy to a planar fault", "host": "Ta", "host_structure": "bcc", "fault": "coherent twin boundary on (1 1 2)", "guest": "Ca on a site of Ta", "series": ["Guests on sites of Ta at the coherent twin boundary on (1 1 2) in bcc Ta"], "definition": "A segregation energy is that of the cell with the guest at a site, less that with it at the reference, 8.8 Å from the fault's middle. A negative one means that the fault binds the guest. The crystal is mirrored across the boundary. As the clean fault relaxed, its two sides moved 0.5 Å sideways from the ideal structure's.", "method": "r²SCAN, with plane waves and PAW, in a fixed periodic cell of 156 sites, in which the faults lie 18 Å apart and the guest 9.3 Å from its images. The learned potential PET-MAD, which knows no charge, relaxed 15 starts, with the guest or its neighbours pushed off each site. r²SCAN relaxed every atom, from each ideal site, keeping each start's symmetry, with each grain's centre held sideways. The plane waves faded out smoothly about a cutoff of 330 eV, with Gaussian smearing of 0.2 eV, and energies are taken to zero width. It was relaxed on 4×4×1 k-points, and its energy is on 7×6×2 (generalised). The DFT code's search for lower electronic states ran on each final structure, on the coarser mesh, and included magnetic ones. PBEsol and RPBE repeated the main sites as single points on r²SCAN's structures, at 300 and 300 eV. The structures were scaled by 0.993 for PBEsol and 1.010 for RPBE, which brings the pure host to that functional's own volume. There is no spin–orbit coupling, and no vibration or temperature. Neighbours are listed out to 3.49 Å, or to 1.22 times the nearest one's distance if that is more.", "known_errors": "These segregation energies haven't been checked against measurements. Wider or longer cells, or denser k-meshes, moved the energies of ten substitutional solutes in nonmagnetic elemental metals by 0.005 eV (5%) on average, and at most by 0.02. Larger cells weren't tried in compounds. A search with three times the starts and no symmetry changed one of 13 cases drawn at random, none of them an interstitial, by over 0.01 eV. That was Ni in TiN, by 0.06, which can leave its site in several directions. A metal's expansion is an estimate, corrected by the finer mesh's stress and a guessed stiffness, and can differ by 0.05 Å from its relaxed structure's.", "doubts": ["Some of these results are doubtful; see the notes after them."], "segregation_energy_on_the_site_nearest_the_fault's_middle_eV": {"r2SCAN": -0.234, "PBEsol": -0.244, "RPBE": -0.227}, "agreement": "The methods agree on the sign. They span 0.017, or 7% of their mean size.", "sites": [{"height_ang": -0.67, "segregation_energy_eV": {"r2SCAN": -0.234, "PBEsol": -0.244, "RPBE": -0.227}, "r2SCAN": {"without_the_guest": {"neighbours_ang": "1 Ta at 2.810, 2 Ta at 2.856, 2 Ta at 2.862, 1 Ta at 2.909, 4 Ta at 3.054, 1 Ta at 3.258, 2 Ta at 3.385", "bader_charge_e": 0.02}, "neighbours_ang": "1 Ta at 2.936, 1 Ta at 2.960, 1 Ta at 2.971, 2 Ta at 2.986, 1 Ta at 3.011, 2 Ta at 3.116, 2 Ta at 3.123, 1 Ta at 3.307, 2 Ta at 3.405", "move_off_the_site_ang": 0.01, "bader_charge_e": 1.1, "segregation_on_the_coarser_mesh_eV": -0.229}}, {"height_ang": -2.08, "segregation_energy_eV": {"r2SCAN": -0.226, "PBEsol": -0.198, "RPBE": -0.178}, "r2SCAN": {"without_the_guest": {"neighbours_ang": "1 Ta at 2.810, 1 Ta at 2.824, 2 Ta at 2.843, 2 Ta at 2.856, 2 Ta at 2.862, 1 Ta at 3.281, 2 Ta at 3.289, 2 Ta at 3.385", "bader_charge_e": -0.04}, "neighbours_ang": "1 Ta at 2.909, 4 Ta at 2.956, 1 Ta at 2.974, 2 Ta at 2.987, 3 Ta at 3.330, 2 Ta at 3.410", "move_off_the_site_ang": 0.04, "bader_charge_e": 1.08, "segregation_on_the_coarser_mesh_eV": -0.215}}, {"height_ang": -3.38, "segregation_energy_eV": {"r2SCAN": 0.033}, "r2SCAN": {"without_the_guest": {"neighbours_ang": "2 Ta at 2.843, 3 Ta at 2.862, 2 Ta at 2.868, 1 Ta at 2.909, 1 Ta at 3.258, 2 Ta at 3.289, 2 Ta at 3.301, 1 Ta at 3.318", "bader_charge_e": 0.02}, "neighbours_ang": "3 Ta at 2.953, 1 Ta at 2.964, 2 Ta at 2.979, 1 Ta at 2.995, 1 Ta at 3.041, 2 Ta at 3.293, 1 Ta at 3.306, 2 Ta at 3.340, 1 Ta at 3.363", "move_off_the_site_ang": 0.01, "bader_charge_e": 1.09, "segregation_on_the_coarser_mesh_eV": 0.044}}, {"height_ang": -7.44, "segregation_energy_eV": {"r2SCAN": -0.041}, "r2SCAN": {"without_the_guest": {"neighbours_ang": "7 Ta at 2.862, 1 Ta at 2.866, 3 Ta at 3.302, 3 Ta at 3.309", "bader_charge_e": 0.0}, "neighbours_ang": "1 Ta at 2.975, 5 Ta at 2.983, 1 Ta at 2.988, 1 Ta at 3.002, 2 Ta at 3.324, 2 Ta at 3.344, 2 Ta at 3.353", "move_off_the_site_ang": 0.01, "bader_charge_e": 1.1, "segregation_on_the_coarser_mesh_eV": -0.042}}, {"height_ang": -8.79, "role": "the reference", "stands_at_eV": 0.0, "r2SCAN": {"without_the_guest": {"neighbours_ang": "8 Ta at 2.862, 6 Ta at 3.307", "bader_charge_e": 0.0}, "neighbours_ang": "2 Ta at 2.975, 4 Ta at 2.981, 2 Ta at 2.994, 4 Ta at 3.338, 2 Ta at 3.349", "move_off_the_site_ang": 0.0, "bader_charge_e": 1.1}}], "relaxation_volume_at_the_reference_from_the_cell's_pressure_r2SCAN_ang3": 8.4, "clean_fault_r2SCAN": {"energy_mJ_per_m2": 255, "expansion_along_the_normal_ang": 0.04, "volume_for_each_site_ang3": 18.09}, "perfect_crystal_r2SCAN": {"space_group": "Im-3m (229)", "unstrained_cell_to_which_the_indices_refer": {"a_ang": 3.305, "b_ang": 3.305, "c_ang": 3.305, "alpha": 90.0, "beta": 90.0, "gamma": 90.0}, "bulk_modulus_at_fixed_shape_and_sites_GPa": 200}, "structures_r2SCAN": {"about": "The atoms are those nearest the guest, in Å from it, with z along the fault's normal.", "cell_ang": [[0.0, -9.348, 0.0], [8.587, 4.674, 0.0], [0.0, 0.0, 35.15]], "at_a_height_of_-0.67_ang": ["Ca 0.000 0.000 0.000", "Ta -0.562 0.000 2.882", "Ta -2.960 0.000 -0.050", "Ta 2.971 0.000 0.035", "Ta 0.897 -2.422 -1.498", "Ta 0.897 2.422 -1.498", "Ta -1.075 0.000 -2.812", "Ta -1.470 2.366 1.397", "Ta -1.470 -2.366 1.397", "Ta 1.491 -2.389 1.349", "Ta 1.491 2.389 1.349", "Ta 1.843 0.000 -2.746", "Ta -2.009 2.354 -1.419", "Ta -2.009 -2.354 -1.419", "Ta 2.311 0.000 2.774", "Ta -3.386 0.000 2.733", "Ta 3.715 -2.336 -1.409", "Ta 3.715 2.336 -1.409", "Ta -0.013 -4.674 -0.010", "Ta 0.390 -2.345 4.069", "Ta 0.390 2.345 4.069", "Ta -0.087 -2.343 -4.109", "Ta -0.087 2.343 -4.109", "Ta -3.900 0.000 -2.739", "Ta -4.285 2.332 1.360", "Ta -4.285 -2.332 1.360"], "at_the_reference": ["Ca 0.000 0.000 0.000", "Ta 2.975 0.000 0.007", "Ta -2.975 0.000 -0.007", "Ta 0.995 -2.427 -1.418", "Ta -0.995 2.427 1.418", "Ta 0.995 2.427 -1.418", "Ta -0.995 -2.427 1.418", "Ta 0.980 0.000 2.829", "Ta -0.980 0.000 -2.829", "Ta 1.930 -2.350 1.375", "Ta -1.930 2.350 -1.375", "Ta 1.930 2.350 1.375", "Ta -1.930 -2.350 -1.375", "Ta 1.935 0.000 -2.733", "Ta -1.935 0.000 2.733", "Ta 3.807 0.000 2.712", "Ta 0.000 -4.674 0.000", "Ta -3.807 0.000 -2.712", "Ta -3.817 2.338 1.353", "Ta 3.817 -2.338 -1.353", "Ta -3.817 -2.338 1.353", "Ta 3.817 2.338 -1.353", "Ta -0.001 -2.343 4.078", "Ta 0.001 -2.343 -4.078", "Ta -0.001 2.343 4.078", "Ta 0.001 2.343 -4.078"]}, "notes_on_the_results": {"doubts": ["The two farthest sites differ by 0.041 eV, or 18% of the largest energy near the fault, so the reference is that uncertain."]}, "run_times": ["r²SCAN relaxation of the perfect crystal, in the DFT code (1 atoms): 18 s on 8 vCPUs (AMD EPYC).", "a search of a boundary's structures on the learned potential PET-MAD (26 atoms): 58 s on 16 vCPUs (AMD EPYC).", "r²SCAN relaxation of a fault, with single points of it and of the perfect crystal, in the DFT code, in which at least one calculation stopped for want of memory (26 atoms): 2,275 s on 16 vCPUs (AMD EPYC).", "a search of a guest's sites and forms on the learned potential PET-MAD (156 atoms): 53 s on 16 vCPUs (AMD EPYC).", "r²SCAN runs of the wide cell without a guest, in the DFT code, 2 runs (156 atoms): 296 to 1,662 s each on 16 vCPUs (AMD EPYC).", "r²SCAN relaxation and single point of a guest at one site, in the DFT code, 5 runs (156 atoms): 1,700 to 4,355 s each on 32 vCPUs (AMD EPYC, AMD EPYC 9755).", "PBEsol search for the perfect crystal's volume, in the DFT code (1 atoms): 7 s on 8 vCPUs (AMD EPYC).", "PBEsol single points on r²SCAN's structures, in the DFT code, 3 runs (156 atoms): 1,932 to 4,103 s each on 16 vCPUs (AMD EPYC, Intel Xeon, Intel Xeon Platinum 8259CL).", "RPBE search for the perfect crystal's volume, in the DFT code (1 atoms): 6 s on 8 vCPUs (AMD EPYC).", "RPBE single points on r²SCAN's structures, in the DFT code, 3 runs (156 atoms): 2,139 to 3,168 s each on 16 vCPUs (Intel Xeon 6975P-C)."]}